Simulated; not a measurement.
{"subject": "a clean grain boundary", "material": "IrAl (CsCl type)", "boundary": "Σ35 (513)[11-2] symmetric tilt boundary", "method": "Plane-wave PAW DFT in our DFT code, at 0 K, without vibrations or spin–orbit coupling. The cell is a periodic bicrystal of 96 atoms, with two equivalent boundaries about 13 Å apart. r²SCAN relaxed its atoms (to 0.01 eV/Å, from a shaken start in place of the program's test for saddles) and its third vector, with the other two held at r²SCAN's bulk lattice. The boundary's energy is the bicrystal's excess over the perfect crystal, on the same k-points in the plane. The work of separation is the energy to part one boundary into two faces in the same repeat, so it has no plastic work and no larger reconstruction. The faces are as the cut leaves them, and may keep part of the boundary. r²SCAN relaxed the faces on a coarser mesh, and their energy is on the bicrystal's. The values in PBEsol and RPBE are single points on r²SCAN's structures, scaled evenly to each method's own bulk volume. The bicrystal's mesh has 64 k-points, a Gaussian smearing of 0.15 eV is extrapolated to none, and the smooth cutoff's middle is 570 eV in r²SCAN, 450 eV in PBEsol and 450 eV in RPBE. The search for lower electronic states was on for these energies.", "search": "Potentials only proposed the structures. 2,810 trials, many with annealing, varied the grains' slide and the boundary's number of atoms, in repeats of up to 2 coincidence cells, at the crystal's own composition. Most ran on the learned potential NEP89, and the learned potential PET-MAD ranked the best. The first two searches, which were independent, ended on the same energy. r²SCAN relaxed 7 candidates, and this is the lowest that ended soundly, or the simplest within 0.003 J/m² plus 0.7% of it. The cut is the weakest that the potential found among 82 flat and wavy ones.", "lab_check": "Our energies of conducting compounds' boundaries have no lab check, as we found no usable measurement.", "our_tests": "These are of samples from all our crystals. Of 62 boundaries searched again, about three times as long and from other seeds, 4 fell by 3 to 5% in energy and no other by over 1%. In 30, grains 1.7 times as thick changed the energy by 1.3% on average (at most 6.5%), and the excess volume by 0.03 Å (10% of its mean). Relaxing 13 again, with no symmetry and the program's own tolerances and test for saddles, left 12 within 0.5%, while one grain of the other transformed. On six, VASP's r²SCAN was within 3% of our DFT code's in the work of separation, and in the energy within 4%, or 0.003 J/m² for a twin of 0.02.", "doubts": ["Its work of separation is an upper bound, as a larger repeat or a further search may find a weaker cut."], "geometry": {"relation": "The upper grain is the lower one turned by 180° about the boundary's normal.", "disorientation_deg": 34.0, "lower_grain's_directions": {"x": "[11-2]", "y": "[-5 13 4]"}, "r²SCAN_lattice_constants_A": [2.994, 2.994, 2.994], "in_series": ["symmetric tilt about [11-2], at 122.9° (the tilt angle, which is 0° on (1-10))"]}, "boundary_energy_J_m2": {"r²SCAN": 1.61, "PBEsol": 1.565, "RPBE": 1.357}, "work_of_separation_J_m2": {"r²SCAN": 3.18, "PBEsol": 3.37, "RPBE": 2.61}, "agreement": "The methods agree on the sign of the boundary's energy, and span 16% of r²SCAN's value. The methods agree on the sign of the work of separation, and span 24% of r²SCAN's value.", "r²SCAN_form": {"about": "A bond joins unlike atoms within 3.24 Å, so any between like atoms go uncounted. An atom is disturbed if its nearest shells, of twelve or more atoms, lie, as a root mean square, over a tenth of the shortest bond from their places in either grain. A hole's radius is the distance from its middle to the nearest nucleus. Counts are for one boundary.", "excess_volume_A3_per_A2": 0.54, "repeat_in_coincidence_cells": 1, "repeat's_area_A2": 53.0, "the_boundary's_plane_is": "no mirror or glide plane", "disturbed_atoms_per_nm2": 37.7, "net_bonds_missing_per_nm2": 18.9, "bonds_cut_in_separation_per_nm2": 18.9, "shortest_distances_A": {"bicrystal": {"Al–Al": 2.68, "Al–Ir": 2.41, "Ir–Ir": 2.46}, "bulk": {"Al–Al": 2.99, "Al–Ir": 2.59, "Ir–Ir": 2.99}}, "roomiest_hole's_radius_A": {"bicrystal": 2.19, "bulk": 1.67}}, "r²SCAN_sites": {"about": "The 12 most disturbed of the boundary's unlike sites, and then the bulk's.", "columns": ["element", "height_over_the_boundary_A", "in_each_repeat", "bonds", "shortest_bond_A", "mean_bond_A", "voronoi_volume_A3", "bader_charge_e"], "rows": [["Al", -0.42, 1, 6, 2.41, 2.55, 14.1, 2.19], ["Ir", -0.44, 1, 7, 2.51, 2.58, 14.5, -2.8], ["Ir", 0.71, 1, 6, 2.44, 2.59, 14.1, -2.16], ["Al", -0.76, 1, 8, 2.67, 2.79, 17.4, 2.06], ["Al", -0.37, 1, 8, 2.57, 2.78, 15.8, 2.14], ["Al", 0.85, 1, 6, 2.54, 2.6, 15.2, 2.11], ["Ir", -0.97, 1, 7, 2.51, 2.62, 15.4, -2.46], ["Ir", -1.71, 1, 6, 2.44, 2.64, 14.4, -1.86], ["Al", -1.87, 1, 6, 2.51, 2.56, 14.7, 2.18], ["Ir", 1.0, 1, 7, 2.6, 2.64, 15.1, -1.95], ["Al", 1.11, 1, 7, 2.54, 2.64, 15.8, 2.18], ["Al", -2.17, 1, 7, 2.49, 2.59, 14.7, 2.24], ["Ir", "bulk", null, 8, 2.59, 2.59, 13.4, -2.33], ["Al", "bulk", null, 8, 2.59, 2.59, 13.4, 2.33]]}, "r²SCAN_other_forms": [{"repeat_in_coincidence_cells": 2, "boundary_energy_J_m2": 1.629, "excess_volume_A3_per_A2": 0.48}, {"repeat_in_coincidence_cells": 2, "boundary_energy_J_m2": 1.652, "excess_volume_A3_per_A2": 0.47}], "r²SCAN_structure": {"about": "The relaxed bicrystal, in Cartesian Å. One boundary lies at z = 12.68, and the other at about 0.", "cell": [[7.333, 0.0, 0.0], [-1.222, 7.23, 0.0], [0.0, 0.0, 25.363]], "atoms": ["Ir 4.04 0.75 0.71", "Al 3.96 5.65 0.85", "Ir 5.30 3.39 1.00", "Al 6.54 1.11 1.11", "Ir -0.91 6.11 1.64", "Al 0.44 3.79 1.82", "Ir 1.61 1.50 2.10", "Al 1.57 6.41 2.20", "Ir 2.82 4.21 2.61", "Al 4.05 1.98 2.83", "Ir 4.02 6.91 3.14", "Al 5.26 4.60 3.30", "Ir 6.49 2.35 3.59", "Al 0.38 0.09 3.84", "Ir 0.40 5.02 4.11", "Al 1.61 2.73 4.33", "Ir 2.82 0.47 4.63", "Al 2.84 5.42 4.83", "Ir 4.07 3.15 5.14", "Al 5.28 0.89 5.36", "Ir 5.29 5.83 5.62", "Al 6.51 3.56 5.86", "Ir 0.39 1.30 6.12", "Al 0.40 6.23 6.35", "Ir 1.64 3.96 6.61", "Al 2.85 1.70 6.90", "Ir 2.86 6.65 7.12", "Al 4.09 4.39 7.42", "Ir 5.30 2.11 7.65", "Al 5.29 7.03 7.90", "Ir -0.80 4.77 8.15", "Al 0.42 2.52 8.43", "Ir 1.62 0.23 8.57", "Al 1.66 5.16 8.86", "Ir 2.88 2.94 9.16", "Al 4.10 0.66 9.42", "Ir 4.11 5.59 9.69", "Al 5.28 3.31 10.01", "Ir 6.55 1.01 10.15", "Al -0.77 6.04 10.51", "Ir 0.48 3.76 10.67", "Al 1.65 1.44 10.81", "Ir 1.65 6.39 10.97", "Ir 3.97 1.74 11.71", "Al 2.85 4.17 11.92", "Ir 5.47 4.59 12.24", "Al 6.56 2.28 12.27", "Al 4.40 6.92 12.31", "Ir 2.07 6.48 13.39", "Al 2.15 1.58 13.54", "Ir 0.81 3.84 13.68", "Al -0.43 6.12 13.79", "Ir 7.02 1.12 14.32", "Al 5.67 3.44 14.51", "Ir 4.51 5.73 14.78", "Al 4.55 0.82 14.88", "Ir 3.29 3.02 15.29", "Al 2.06 5.25 15.51", "Ir 2.09 0.32 15.82", "Al 0.85 2.63 15.98", "Ir -0.38 4.88 16.27", "Al 5.73 7.14 16.52", "Ir 5.71 2.21 16.79", "Al 4.50 4.50 17.01", "Ir 3.29 6.76 17.31", "Al 3.27 1.81 17.51", "Ir 2.04 4.08 17.82", "Al 0.83 6.34 18.05", "Ir 0.82 1.41 18.30", "Al -0.40 3.67 18.54", "Ir 5.72 5.93 18.80", "Al 5.71 1.00 19.04", "Ir 4.47 3.27 19.30", "Al 3.26 5.53 19.58", "Ir 3.25 0.58 19.80", "Al 2.02 2.84 20.10", "Ir 0.81 5.12 20.33", "Al 0.82 0.20 20.58", "Ir 6.91 2.46 20.83", "Al 5.70 4.71 21.11", "Ir 4.49 7.00 21.25", "Al 4.45 2.07 21.54", "Ir 3.23 4.29 21.84", "Al 2.02 6.57 22.10", "Ir 2.00 1.64 22.37", "Al 0.83 3.92 22.70", "Ir -0.44 6.22 22.83", "Al 6.88 1.19 23.19", "Ir 5.63 3.47 23.35", "Al 4.47 5.79 23.50", "Ir 4.46 0.84 23.65", "Ir 2.14 5.49 24.39", "Al 3.26 3.06 24.60", "Ir 0.64 2.64 24.92", "Al -0.45 4.95 24.95", "Al 1.71 0.31 24.99"]}, "run_times": ["search for the boundary's low forms, on the learned potential NEP89 (in LAMMPS) and the learned potential PET-MAD, 4 runs: 1,032 to 1,432 s each on 16 vCPUs (AMD EPYC, Intel Xeon).", "r²SCAN relaxation of the bulk, in our DFT code (2 atoms): 16 s on 16 vCPUs (AMD EPYC).", "r²SCAN relaxation of one form of the boundary, with single points of it and of the perfect crystal, in our DFT code, 3 runs (96 atoms): 378 to 612 s each on 16 vCPUs (AMD EPYC).", "r²SCAN relaxation of one form of the boundary, with single points of it and of the perfect crystal, in our DFT code, 4 runs (188 to 192 atoms): 402 to 698 s each on 32 vCPUs (AMD EPYC, Intel Xeon).", "r²SCAN single points of the bicrystal and the perfect crystal, in our DFT code (96 atoms): 3,756 s on 16 vCPUs (Intel Xeon).", "search for the weakest cut, on the learned potential PET-MAD (96 atoms): 60 s on 16 vCPUs (AMD EPYC).", "r²SCAN relaxation and single point of the cleaved cell, in our DFT code (96 atoms): 838 s on 32 vCPUs (AMD EPYC).", "PBEsol relaxation of the bulk, in our DFT code (2 atoms): 14 s on 16 vCPUs (AMD EPYC).", "PBEsol single points of the bicrystal and the perfect crystal, in our DFT code (96 atoms): 833 s on 16 vCPUs (AMD EPYC).", "PBEsol single point of the cleaved cell, in our DFT code (96 atoms): 403 s on 32 vCPUs (Intel Xeon).", "RPBE relaxation of the bulk, in our DFT code (2 atoms): 12 s on 16 vCPUs (AMD EPYC).", "RPBE single points of the bicrystal and the perfect crystal, in our DFT code (96 atoms): 544 s on 16 vCPUs (AMD EPYC).", "RPBE single point of the cleaved cell, in our DFT code (96 atoms): 197 s on 32 vCPUs (AMD EPYC).", "r²SCAN single points of the bicrystal and the perfect crystal, in our DFT code, 2 runs (188 atoms): 2,135 to 2,792 s each on 32 vCPUs (AMD EPYC, Intel Xeon)."]}